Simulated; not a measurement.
{"property": "how strain changes a point defect's energies", "host": "SiGe ordered as zinc blende", "formula": "SiGe", "defect": "Ga on a site of Si paired with a vacancy of Si", "symbol": "Ga_Si–v_Si", "method": "Plane-wave PAW DFT, in a supercell of 256 sites with one k-point away from Γ, Gaussian smearing of 0.01 eV and no symmetry, at 0 K and without vibrations, dispersion or spin–orbit coupling. Each charge starts from its own lowest site, structure and spin, which a search of many sites, rebonded shapes and random moves had found in r²SCAN and HSE06, without strain and with an older build. Other low shapes or spins were tried again here, and any that came lower was taken. HSE06 relaxed the atoms to 0.005 eV/Å without strain, and to 0.01 at each strain of the series. DD-r²SCAN and r²SCAN each moved the atoms again, without strain. Each method has its own lattice and elastic constants, and its cutoff's middle is 390 eV in HSE06, 450 eV in DD-r²SCAN and 450 eV in r²SCAN. DD-r²SCAN is a dielectric-dependent global hybrid on r²SCAN, whose 7.7% of exact exchange is the inverse of r²SCAN's optical permittivity. G₀W₀ gives only the slope of the host's gap, on r²SCAN's orbitals and lattice and among 6×6×6 k-points. Each relaxed cell was searched for lower electronic states, with an open shell's net spin held. A strained one starts from the unstrained structure and magnetic order, so another form may come lower under strain. Dipoles come from the stress less the perfect supercell's, averaged over the defect's own symmetry.", "known_error": "Against measurements, and as a share of their mean size, HSE06 missed the volumes of 12 dopants in Si, Ge, GaAs and diamond by 20% on average, the pressure shifts of 16 levels in Si, Ge, GaAs and InP by 19%, and the traceless dipoles of 6 defects in Si and diamond by 26%, with every clear sign right. Most of those levels' shifts are largely the band's own. No other host was checked, and so no oxide or nitride.", "definitions": "Strain and stress are positive in tension. The conventional cell's a lies along x and its b in the plane of x and y, and tensors are listed as xx, yy, zz, yz, xz and xy. The elastic dipole is minus the formation energy's slope in the strain, with the atoms' chemical potentials fixed. The relaxation volume is that energy's slope in the pressure, where 1 Å³ is 6.24 meV/GPa. It's the crystal's change of volume at a fixed number of sites. An atom's listed neighbours are only its nearest, and may leave out bonds that are over about a tenth longer. So these volumes and the series leave out the new site that a vacancy's atom may take elsewhere, which its formation volume and enthalpy would include. Under biaxial strain the crystal is a film on the named plane with a free face, and under uniaxial stress a bar along the named direction with free sides, both by linear elasticity. Slopes are for the printed orientation under each equivalent plane or direction. The series takes at each sign the one that lowers the energy most, as if the defect could turn.", "notes": ["By the search it can also take the charge -3, -2, -1 and +1, at which it wasn't strained.", "At a biaxial strain of -2% in HSE06, the charge 0 may have changed its form, as an atom moved 0.52 Å and its spin moved."], "host_crystal": {"space_group": "F-43m", "a_b_c_Å": {"HSE06": [5.551, 5.551, 5.551], "DD-r²SCAN": [5.539, 5.539, 5.539], "r²SCAN": [5.547, 5.547, 5.547]}, "volume_per_atom_Å3": {"HSE06": 21.38, "DD-r²SCAN": 21.24, "r²SCAN": 21.33}, "bulk_modulus_GPa": {"HSE06": 85, "DD-r²SCAN": 87, "r²SCAN": 84}, "elastic_constants_in_HSE06_GPa": {"C11": 150, "C12": 53, "C44": 76}, "band_gap_eV": {"HSE06": 1.1, "DD-r²SCAN": 1.08, "r²SCAN": 0.77}, "gap_under_pressure_meV_per_GPa": {"HSE06": -17.6, "DD-r²SCAN": -16.5, "r²SCAN": -17.5, "G₀W₀": -11.4}}, "states": [{"charge": 0, "net_spin_μB": 1, "structure_in_HSE06": {"point_group_within_0.04_Å": "1", "in_words": "One Ga has 4 Ge at 2.43 to 2.58 Å, and lies 0.22 Å from a site of Si, which in the perfect crystal has 4 neighbours at a mean 2.40 Å. A site of Si, which in the perfect crystal has 4 neighbours at a mean 2.40 Å, is empty, with 2 Ge at 1.99 to 2.08 Å, 1 Ge at 2.38 Å and 1 Ge at 2.61 Å from its middle. The host's other largest moves are Ge by 0.47 Å and Ge by 0.40 Å. The largest moments, in μB, are 0.39 on Ge.", "nearest_atoms_Å": ["Ga 1.31 0.01 -1.31", "Ge -0.28 -1.32 0.23", "Ge -2.43 -1.38 2.40", "Ge 0.06 1.40 2.65", "Ge 0.05 1.38 -2.87", "Ge 2.85 1.40 -0.04", "Ge 2.76 -1.41 -2.77", "Ge -2.80 1.51 -0.21"]}, "Bader_charges_and_volumes_in_HSE06": "Ga +0.42 e and 19.2 Å³; the perfect host's Ge -0.29 e and 23.2 Å³; the perfect host's Si +0.29 e and 19.6 Å³", "elastic_dipole_eV": {"HSE06": [-6.7, 0.4, -6.5, 1.2, 6.2, 2.4], "DD-r²SCAN": [-6.5, 0.0, -6.3, 1.8, 5.6, 2.7], "r²SCAN": [-6.8, -0.3, -6.6, 1.8, 4.7, 2.6]}, "relaxation_volume_Å3": {"HSE06": -8.0, "DD-r²SCAN": -7.9, "r²SCAN": -8.7}, "slopes_of_the_formation_energy": {"meV_per_%_of_biaxial_strain": {"(0 0 1)": {"HSE06": 17, "DD-r²SCAN": 20, "r²SCAN": 24}, "(0 1 0)": {"HSE06": 135, "DD-r²SCAN": 128, "r²SCAN": 132}, "(1 0 0)": {"HSE06": 13, "DD-r²SCAN": 18, "r²SCAN": 22}}, "meV_per_%_of_strain_under_uniaxial_stress": {"[1 1 0]": {"HSE06": -17, "DD-r²SCAN": -18, "r²SCAN": -15}, "[1 -1 0]": {"HSE06": 33, "DD-r²SCAN": 37, "r²SCAN": 38}, "[1 0 -1]": {"HSE06": 129, "DD-r²SCAN": 120, "r²SCAN": 113}, "[0 1 1]": {"HSE06": -6, "DD-r²SCAN": -10, "r²SCAN": -8}, "[0 1 -1]": {"HSE06": 19, "DD-r²SCAN": 27, "r²SCAN": 29}, "[1 0 1]": {"HSE06": 1, "DD-r²SCAN": 4, "r²SCAN": 15}}}}], "agreement_of_the_methods": "Each of the defect's volumes and slopes has 3 methods. Of the 10 that aren't close to zero, they agree on every sign, and their range is a median 23% of the largest size.", "series_in_HSE06": {"hydrostatic_pressure": {"volume_change_%": [-1.5, 0.0, 1.5], "pressure_GPa": [1.32, 0.0, -1.23], "band_gap_eV": [1.074, 1.096, 1.118], "charge_0": {"change_in_formation_energy_meV": [-79, 0, 50], "mean_distance_from_Ga_to_its_4_nearest_Ge_Å": [2.479, 2.485, 2.488], "mean_distance_from_an_empty_site_of_Si_to_its_neighbours_Å": [2.204, 2.266, 2.329]}}, "biaxial_strain_on_(0 0 1)_unless_another_is_named": {"strain_%": [-2.0, -1.0, 0.0, 1.0, 2.0], "stress_GPa": [-3.53, -1.71, 0.0, 1.6, 3.09], "volume_change_per_unit_strain": 1.29, "band_gap_eV": [0.855, 0.977, 1.096, 0.923, 0.755], "charge_0": {"plane": ["(0 1 0)", "(0 1 0)", null, "(1 0 0)", "(1 0 0)"], "change_in_formation_energy_meV": [-451, -171, 0, -8, -52], "mean_distance_from_Ga_to_its_4_nearest_Ge_Å": [2.478, 2.481, 2.485, 2.494, 2.504], "mean_distance_from_an_empty_site_of_Si_to_its_neighbours_Å": [2.081, 2.208, 2.266, 2.316, 2.363]}}, "uniaxial_stress_along_[1 1 0]_unless_another_is_named": {"strain_%": [-1.0, 0.0, 1.0], "stress_GPa": [-1.62, 0.0, 1.55], "volume_change_per_unit_strain": 0.62, "band_gap_eV": [0.991, 1.096, 1.006], "charge_0": {"direction": ["[1 0 -1]", null, "[1 1 0]"], "change_in_formation_energy_meV": [-140, 0, -25], "mean_distance_from_Ga_to_its_4_nearest_Ge_Å": [2.485, 2.485, 2.49], "mean_distance_from_an_empty_site_of_Si_to_its_neighbours_Å": [2.255, 2.266, 2.287]}}}, "run_times": ["r²SCAN relaxation and search for lower states of the perfect supercell, in the DFT code (256 atoms): 131 s on 32 vCPUs (AMD EPYC).", "r²SCAN relaxation, in the DFT code, 2 runs (255 atoms): 535 to 685 s each on 16 vCPUs (AMD EPYC 9755).", "HSE06 relaxation and search for lower states of the perfect supercell, in the DFT code (256 atoms): 55 s on one H200.", "HSE06 relaxation and search for lower states, in the DFT code (255 atoms): 2,918 s on 32 vCPUs (AMD EPYC 9755).", "HSE06 relaxations and searches for lower states under strain of the perfect supercell, in the DFT code, 4 runs (256 atoms): 92 to 178 s each on one H200.", "HSE06 relaxations and searches for lower states under strain of the perfect supercell, in the DFT code (256 atoms): 205 s on one H100.", "HSE06 relaxations and searches for lower states under strain, in the DFT code (255 atoms): 520 s on one H100.", "DD-r²SCAN relaxation and search for lower states of the perfect supercell, in the DFT code (256 atoms): 74 s on one H200.", "DD-r²SCAN relaxation and search for lower states, in the DFT code (255 atoms): 98 s on one H100.", "r²SCAN relaxation and search for lower states, in the DFT code (255 atoms): 547 s on 32 vCPUs (Intel Xeon)."]}